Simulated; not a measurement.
{"formula": "RbPb2Cl5", "space_group": "P2_1/c", "property": "relaxed structure and ground state", "method": {"name": "vdW-DF3-opt2", "program": "VASP 6.6.1", "in_general": "The crystal is relaxed with density functional theory in VASP, a plane-wave PAW code, using vdW-DF3-opt2, a nonlocal van der Waals functional, with spin. DFT starts from a learned potential's guess (PET-MAD or PET-OMat) where that lies near the starting structure, and from the starting structure too where the guess goes far. A few collinear magnetic orders are tried wherever a moment survives, and the relaxation keeps the starting symmetry unless such an order lowers it. All this is at 0 K, for perfectly ordered crystals, without zero-point energy, spin–orbit coupling or a Hubbard U. VASP gives the energies, forces and stresses, and our own optimiser moves the atoms and the cell, with the stress corrected for the finite cutoff.", "caveats": ["Spin–orbit coupling, which is left out, may narrow this gap. In our tests on 186 insulators with lead, pooled over methods from PBE and r²SCAN to hybrids and G₀W₀, it took 0.3 eV off the gap in the median, and up to 1.4."]}, "values": {"volume_Å3_per_atom": 27.74, "density_g_per_cm3": 5.07, "formation_energy_eV_per_atom": -1.581, "band_gap_eV": 3.53, "least_direct_gap_eV": 3.67, "magnetic_order": "none"}, "structure": {"cell": {"a": 8.969, "b": 7.938, "c": 12.469, "beta": 90.2}, "sites": [["Rb", "4e", 0.0094, 0.0602, 0.3317], ["Pb", "4e", 0.2485, 0.5661, 0.4934], ["Pb", "4e", 0.4949, -0.0175, 0.6751], ["Cl", "4e", 0.0413, 0.1825, 0.0755], ["Cl", "4e", 0.2769, 0.1533, 0.8096], ["Cl", "4e", 0.2703, 0.6856, 0.7208], ["Cl", "4e", 0.2817, 0.542, 0.9983], ["Cl", "4e", 0.4576, 0.1682, 0.0969]], "relaxed_in": "vdW-DF3-opt2", "starting_structure": "a guess, made by putting other elements into another crystal's structure, and relaxing or resizing it with learned potentials", "before_relaxation": {"space_group": "P2_1/c", "cell": {"a": 9.014, "b": 8.106, "c": 12.666, "beta": 90.12}, "sites": [["Rb", "4e", 0.0114, 0.0579, 0.3317], ["Pb", "4e", 0.2475, 0.5637, 0.4949], ["Pb", "4e", 0.4895, 0.0015, 0.6751], ["Cl", "4e", 0.0392, 0.1801, 0.0738], ["Cl", "4e", 0.2688, 0.1462, 0.8108], ["Cl", "4e", 0.2717, 0.6862, 0.7178], ["Cl", "4e", 0.2874, 0.5456, 0.9974], ["Cl", "4e", 0.4582, 0.1634, 0.1008]]}}, "notes_on_the_results": {"notes": ["Relaxed RbPb₂Cl₅: space group P2_1/c, 32 atoms in the primitive cell, 27.74 Å³ per atom, 5.07 g/cm³", "Neighbours: Rb has 9 Cl at 3.25 to 3.67 Å. Pb1 has 7 Cl at 2.89 to 3.13 Å. Pb2 has 8 Cl at 2.92 to 3.32 Å. Cl1 has 2 Pb at 2.89 and 2.90 Å (105° apart) and 3 Rb (1 at 3.25, 1 at 3.35 and 1 at 3.67 Å). Cl2 has 3 Pb (1 at 2.89, 1 at 2.92 and 1 at 3.32 Å, the nearest two 104° apart) and 2 Rb at 3.32 and 3.54 Å. Cl3 and Cl4 have 3 Pb at 2.92 to 3.15 Å and 2 Rb at 3.28 to 3.37 Å. Cl5 has 4 Pb at 2.94 to 3.11 Å.", "Formation energy: −1.581 eV per atom, from bcc Rb (space group Im-3m), fcc Pb (space group Fm-3m) and Cl₂ molecules.", "Magnetism: no moments survive from a start with parallel spins.", "Band gap (vdW-DF3-opt2): 3.53 eV, indirect, from Γ to a point near k = (0.05, 0.42, 0.36). The least direct gap is 3.67 eV, at a point near k = (0.04, 0.24, 0.14). Spin–orbit coupling, which is left out, may narrow this gap. In our tests on 186 insulators with lead, pooled over methods from PBE and r²SCAN to hybrids and G₀W₀, it took 0.3 eV off the gap in the median, and up to 1.4. Here k is in the reciprocal axes of the conventional cell."]}, "run_times": {"this_calculation": ["The learned potential PET-MAD, first guess at the structure, which DFT may not use (32 atoms): 14 s on 4 vCPUs (AMD EPYC).", "VASP, vdW-DF3-opt2 single point (32 atoms, 8 k-points, spin-polarised, light settings): 6.6 min on 32 vCPUs (Intel Xeon).", "The learned potential PET-OMat, finite-difference Hessian to precondition DFT's relaxation, 2 runs (32 atoms): 13 to 17 s each on 4 vCPUs (AMD EPYC).", "VASP, vdW-DF3-opt2 relaxation, 2 runs (32 atoms): 16 min (24 k-points, 3 steps) and 17 min (8 k-points, 5 steps) on 32 vCPUs (AMD EPYC).", "VASP, vdW-DF3-opt2 single point with band energies (32 atoms, 12 k-points, bands at 168 k-points): 35 min on 32 vCPUs (AMD EPYC).", "Together these used 40 vCPU-hours."]}}